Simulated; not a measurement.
{"step": "Al(C2H5)* + H* → Al* + C2H6*", "face": "NiAl(110)", "method": "r²SCAN+rVV10 single points in two plane-wave PAW programs, our DFT code and VASP 6.6.1 (at 600 eV, mostly on its GW or hard potentials, with real-space projectors and from a rough start in RPBE), on a saddle and the minima on its two sides, as rev-vdW-DF2 made them from a learned potential's path. They share the slab of 64 atoms, the k-mesh and the smearing. Both values are without spin, so that they can be compared. rev-vdW-DF2 found no moment at the saddle, though r²SCAN may have a lower, magnetic state. The minima needn't be the lowest states of the reactants and products, and a star marks what is adsorbed. This tests the programs, and says nothing of the functional's own error.", "bonded": {"before": "Al to 2 Al and 2 Ni; H to 1 Ni", "top": "Al to 2 Al and 2 Ni", "after": "Al to 2 Al and 2 Ni"}, "top_above_the_minimum_before_it_eV": {"our DFT code": 1.695, "VASP": 1.69, "difference": "0.005 eV, 0.3% of their mean size"}, "top_above_the_minimum_after_it_eV": {"our DFT code": 1.0, "VASP": 0.988, "difference": "0.012 eV, 1.2% of their mean size"}, "run_times": ["r²SCAN+rVV10 single point on a slab in our DFT code, with a search for lower electronic states, 3 runs (73 atoms): 132 to 144 s each on 16 vCPUs (AMD EPYC)."]}